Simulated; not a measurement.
{"reaction": "HfF4 + CH3CH2OH → Hf(CH3CH2O)F3 + HF", "what": "Protolysis in the gas: the CH3CH2O of CH3CH2OH takes the place of F on Hf, and that leaves with its H.", "about": "One reaction of two uncharged molecules in the gas. The first is a precursor for atomic layer or chemical vapour deposition, a fragment of one or the product of its earlier exchanges, and the other a co-reactant, etchant, by-product or radical that it may meet. Such reactions run where doses overlap, and are only analogues of those on a surface. The reaction was listed by rule, so the same pair may react faster in another way, and its molecules may never have been made. Each is taken as a monomer, though some, such as BH3 and many of Al's, dimerise. Formulas show which atoms are joined, and no multiple bonds.", "method": {"program": "PySCF 2.15.1, in Gaussian basis sets with density fitting. Elements beyond Kr have scalar-relativistic core potentials, and lighter ones no relativity.", "search": "The learned potential OrbMol-v2 searched each molecule's shapes, conformers and spins. It sought the path from random guesses with the bonds half made, and by drawing the free molecules together, and followed each saddle down on both sides. Isomers of one complex are taken to interconvert freely.", "structures": "The lowest few forms of each molecule and the lowest path's saddles were relaxed in ωB97X-D3(BJ), in def2-TZVP with def2-SVP on C and H. So were that path's intermediates, and the reactants' complex and the deepest one where the potential binds them by over 34 kJ/mol, in one whole spin. That functional also gave the harmonic vibrations (by finite differences), the dipoles, the Mayer bond orders and the Hirshfeld charges, whose free atoms are spherical, spin-restricted Hartree–Fock ones.", "energies": "Single points on those structures in def2-TZVPD, with no counterpoise correction. ωB97M-V is the main method, and each molecule has the spin that is lowest in it. Open shells are unrestricted, and so is a singlet saddle, pair's complex or molecule with a partly filled d shell, where ωB97X-D3(BJ) finds that lower. Those states were tested for stability only in that functional, from which the others start. The d⁰ molecules of Cr, Ru and Os were tested too, unless a doubt says otherwise, but are taken as open shells only where all four functionals prefer that by 8 kJ/mol or more, since exact exchange favours it. Other singlet molecules are restricted and untested. r²SCAN has no exact exchange, and usually puts barriers too low. Spin–orbit coupling is left out, but for the levels of free O, OH and halogen atoms, which are from separate first-order PBE0 runs in our DFT code.", "CCSD(T)": "On restricted Hartree–Fock orbitals with a frozen core, in def2-TZVPP, plus MP2's change on going to def2-QZVPP. It isn't extrapolated to a complete basis. Transition metals' outer s and p shells, and the d shells of Ga to Br and In to I, are correlated in these valence bases with no counterpoise correction, which overbinds their saddles and complexes (by up to 26 kJ/mol, or 39%, in a few tests in MP2).", "thermal_terms": "Ideal gases at 1 bar, of rigid rotors with unscaled harmonic vibrations, each in one conformer. The entropy of modes under about 100 cm⁻¹ is damped by Grimme's formula. All the methods share these terms.", "rates": "Transition-state theory from the free reactants over each saddle, with Eckart's tunnelling. That is in series with their meeting, as hard spheres 5 Å across, and with the products' parting, by detailed balance with such a meeting (or for a single product, with its falling apart at kT/h). They're forward rates, in the limit of high pressure, with any complex in a steady state. An error of 10 kJ/mol changes one eightfold at 300 °C. The shared entropies' error can be tenfold too, and isn't in the spread."}, "known_errors": ["Against measurements on small molecules, ωB97M-V missed three of our five marks. Its reaction enthalpies are off by 7 kJ/mol on average (8%) in 27 cases with no transition metal, which passed, and by 20 (24%) in 14 with one, which missed. Its 16 rates of abstraction are off threefold on average, which passed. Its 12 other rates are off twentyfold, and their changes between like cases by 106%, which missed. The worst are its only two of transition metals: Ti(NMe2)4 with NH3 is ten million times too slow, for no known reason, and Fe(CO)4 with H2, which changes spin, 20,000 times too fast. Its 20 activation energies are off by 7 kJ/mol (42%), which missed. In that order CCSD(T), which lacks that Ti case, is off by 6%, 16%, elevenfold, eightfold and 21%. Four more cases have no calculated rate. Nearly all the rates are of silanes and germanes, and none is of Mo, W, Ru, Rh or Ir, nor of an exchange between centres, a silylation, an addition to an oxo or a transfer of O.", "In 47 random cases with a rate, most of them small, a separate search from other random starts gave one over ten times higher in 1 (2%), by 300,000 times, and over ten times lower in 2.", "DFT refines only the potential's lowest saddle for a stage, unless that fails. "], "molecules": {"HfF4": {"spin": "singlet", "reacting_bonds": ["Hf–F 1.90 Å, order 0.98"], "charges_e": ["Hf +1.07"], "dipole_D": 0.01, "symmetry_number": 12}, "CH3CH2OH": {"spin": "singlet", "reacting_bonds": ["H–O 0.96 Å, order 0.98"], "dipole_D": 1.66, "symmetry_number": 1}, "Hf(CH3CH2O)F3": {"spin": "singlet", "reacting_bonds": ["Hf–O 1.90 Å, order 1.06"], "charges_e": ["Hf +0.99"], "dipole_D": 3.23, "symmetry_number": 1}, "HF": {"spin": "singlet", "reacting_bonds": ["H–F 0.93 Å, order 0.97"], "dipole_D": 1.9, "symmetry_number": 1}}, "reaction_enthalpy_at_298_K_kJ_mol": {"ωB97M-V": 28.5, "PW6B95-D3(BJ)": 25.8, "PBE0-D3(BJ)": 26.7, "r²SCAN-D4": 32.5, "CCSD(T)": 22.3, "range": "10.2 kJ/mol, 38% of their mean size", "signs": "agree"}, "of_which_zero_point_kJ_mol": -6.5, "reaction_entropy_at_298_K_J_mol_K": 2.9, "ωB97M-V_reaction_free_energy_at_1_bar_kJ_mol": {"100 °C": 28.3, "200 °C": 29.1, "300 °C": 29.9, "400 °C": 30.7}, "paths": [{"whole_spin": "singlet", "tries": 72, "path": "The lowest found. A lower one may exist.", "stages": [{"no_barrier": "On the potential the free products can fall together into the reactants' complex with no barrier. ωB97X-D3(BJ) single points at 20 places on that approach, from +1 to -137 kJ/mol over those molecules in their lowest spins, show none over 4 kJ/mol, though one between two of them wouldn't show, and that functional and basis tend to bind more than ωB97M-V does."}], "lowest_complexes_found": [{"what": "the reactants' complex", "enthalpy_over_the_free_reactants_at_298_K_kJ_mol": {"ωB97M-V": -93.0, "PW6B95-D3(BJ)": -87.9, "PBE0-D3(BJ)": -85.6, "r²SCAN-D4": -90.4, "range": "7.4 kJ/mol, 8% of their mean size", "signs": "agree"}, "entropy_at_298_K_J_mol_K": -133.8, "parting": ["Hf–F 1.94 Å, order 0.89", "H–O 0.97 Å, order 0.95"], "forming": ["Hf–O 2.31 Å, order 0.30", "H–F 2.46 Å, order 0.00"], "charge_on_the_first_reactants_atoms_e": -0.27}]}], "rates": {"no_saddle": "The methods enter only by the reaction's free energy, so their agreement says nothing of the rate's error.", "°C": [100, 200, 300, 400], "log10_rate_constant_cm3_per_molecule_and_s": {"ωB97M-V": [-13.2, -12.4, -11.9, -11.5], "PW6B95-D3(BJ)": [-12.9, -12.1, -11.7, -11.3], "PBE0-D3(BJ)": [-13.0, -12.2, -11.8, -11.4], "r²SCAN-D4": [-13.8, -12.9, -12.3, -11.9], "CCSD(T)": [-12.4, -11.8, -11.4, -11.1], "range": [1.4, 1.1, 0.9, 0.8]}, "ωB97M-V_log10_chance_per_collision": [-3.8, -3.0, -2.6, -2.2], "ωB97M-V_limited_at_300_°C_by": "the products' parting, so this is only a ceiling, and the need to line up can make the real rate far lower"}, "run_times": ["search over shapes, conformers and spins, with the learned potential OrbMol-v2, 4 runs (2 to 12 atoms): 12 to 30 s each on 4 vCPUs (AMD EPYC, Intel Xeon).", "ωB97X-D3(BJ) relaxations and vibrations, and single points in four functionals, in PySCF, 2 runs (5 to 12 atoms): 80 to 410 s each on 8 vCPUs (AMD EPYC, Intel Xeon).", "ωB97X-D3(BJ) relaxations and vibrations, and single points in four functionals, in PySCF, 2 runs (2 to 9 atoms): 10 to 112 s each on 4 vCPUs (AMD EPYC, Intel Xeon).", "search for a reaction's path, with the learned potential OrbMol-v2 (14 atoms): 332 s on 16 vCPUs (AMD EPYC).", "ωB97X-D3(BJ) single points along a path, in PySCF (14 atoms): 464 s on 8 vCPUs (AMD EPYC).", "ωB97X-D3(BJ) relaxation of a complex, its vibrations, and single points in four functionals, in PySCF (14 atoms): 1,391 s on 8 vCPUs (Intel Xeon).", "CCSD(T) in a triple-zeta basis, and MP2 in that and a quadruple-zeta one, in PySCF (5 atoms): 209 s on 8 vCPUs (AMD EPYC).", "CCSD(T) in a triple-zeta basis, and MP2 in that and a quadruple-zeta one, in PySCF, 2 runs (2 to 9 atoms): 4 to 73 s each on 4 vCPUs (AMD EPYC, Intel Xeon).", "CCSD(T) in a triple-zeta basis, and MP2 in that and a quadruple-zeta one, in PySCF (12 atoms): 2,461 s on 16 vCPUs (AMD EPYC)."]}